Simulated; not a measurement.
{"material": "amorphous Ge₂₇Ga₆Si₆Te₅₁.₂Se₉.₈", "family": "chalcogenide glasses", "design": {"Ge": 27, "As": 0, "Sb": 0, "Si": 6, "Ga": 6, "chalcogens": {"Te": 84, "Se": 16}}, "nominal_atomic_percent": {"Ge": 27, "Ga": 6, "Si": 6, "Te": 51.24, "Se": 9.76}, "method": "One small cell of this glass, which a learned potential quenched from the melt. r²SCAN-D3 in the DFT code relaxed the atoms without spin, in a cell whose volume the potential had set, and HSE06 was run on the result. A gap lies between a cell's highest filled and lowest empty levels at Γ. The gap without tail states leaves about four orbitals per hundred atoms out of each band. The formation energy is from the elements' crystals, with no correction. The quench is many orders of magnitude faster than any real melt's, and the glass has no hydrogen or pores, so a deposited film may be denser or lighter. This composition may crystallise or unmix when it is really melted. In tests r²SCAN-D3 lowered the potential's resting cells by 20 to 75 meV/atom, so the potential's structures are approximate.", "check_against_measurements": "None of these values has been checked against measurements.", "atoms_in_the_cell": {"Ga": 6, "Ge": 22, "Se": 8, "Si": 4, "Te": 42}, "shows_crystalline_order": false, "formation_energy_ev_per_atom": -0.074, "r2scan_gap_ev": 0.469, "r2scan_gap_without_tail_states_ev": 1.226, "hse06_gap_ev": 0.714, "hse06_gap_without_tail_states_ev": 1.607, "relaxation": {"converged": true, "steps": 20, "energy_change_ev": -2.032, "largest_force_left_ev_per_angstrom": 0.059}, "structure_from_the_learned_potential": {"cubic_cell_side_angstrom": 13.916, "positions_angstrom": {"Ga": [[8.159, 7.941, 10.183], [11.198, 10.318, 9.819], [6.34, 5.636, 1.816], [2.43, 11.179, 13.223], [13.347, 7.371, 1.375], [5.009, 10.39, 10.36]], "Ge": [[12.998, 12.48, 6.945], [1.146, 3.579, 7.442], [1.547, 5.892, 6.668], [10.404, 13.891, 10.096], [11.672, 2.571, 7.47], [4.676, 4.237, 9.22], [8.494, 5.197, 7.393], [7.755, 1.684, 7.863], [10.7, 8.445, 3.7], [10.959, 0.397, 1.155], [7.117, 2.446, 0.476], [1.661, 6.376, 4.126], [9.227, 11.516, 2.48], [10.54, 12.321, 6.236], [0.076, 12.011, 10.758], [9.309, 3.55, 0.345], [13.181, 10.887, 0.681], [3.892, 3.98, 13.02], [11.609, 7.749, 7.342], [5.047, 5.447, 5.369], [0.165, 3.971, 0.74], [12.693, 1.944, 13.911]], "Se": [[11.429, 12.647, 2.837], [4.391, 11.133, 4.124], [3.791, 0.679, 4.151], [5.238, 13.09, 0.868], [9.013, 13.316, 13.788], [6.039, 3.345, 2.376], [4.491, 6.129, 0.175], [7.026, 6.125, 11.326]], "Si": [[3.038, 12.67, 5.185], [5.154, 13.045, 3.167], [7.295, 0.172, 1.141], [5.521, 7.389, 12.439]], "Te": [[2.524, 2.887, 1.026], [7.589, 13.658, 3.65], [0.215, 6.122, 13.157], [10.257, 2.545, 2.546], [8.992, 3.567, 9.363], [10.919, 2.957, 12.274], [12.894, 0.428, 8.907], [7.607, 7.659, 7.659], [9.109, 10.181, 4.897], [9.559, 6.088, 3.689], [13.667, 2.351, 5.671], [1.294, 13.079, 0.838], [0.645, 0.686, 12.498], [7.556, 10.374, 11.253], [13.33, 5.223, 3.027], [1.022, 9.289, 2.371], [13.898, 6.874, 8.7], [3.457, 9.426, 0.922], [10.869, 5.277, 6.178], [12.9, 8.589, 5.061], [3.729, 8.18, 10.887], [5.816, 2.461, 12.165], [3.985, 6.511, 7.544], [0.579, 12.471, 4.716], [5.791, 7.299, 3.739], [6.531, 9.354, 13.674], [9.762, 1.037, 6.075], [3.088, 4.11, 4.313], [11.114, 8.809, 1.088], [10.731, 7.881, 10.608], [8.688, 6.109, 0.688], [3.423, 12.59, 7.674], [9.341, 11.729, 8.557], [2.603, 4.728, 10.922], [13.332, 4.12, 9.409], [13.503, 10.361, 8.444], [3.736, 12.407, 11.369], [11.47, 12.023, 11.851], [6.962, 3.653, 5.906], [0.412, 9.715, 12.316], [5.235, 10.504, 7.763], [3.253, 2.222, 8.107]]}}, "structure_relaxed_by_dft": {"cubic_cell_side_angstrom": 13.916, "positions_angstrom": {"Ga": [[8.107, 7.86, 10.199], [11.242, 10.167, 9.809], [6.241, 5.723, 1.931], [2.392, 11.156, 13.115], [13.474, 7.45, 1.327], [4.432, 10.163, 10.126]], "Ge": [[12.981, 12.412, 7.029], [1.259, 3.683, 6.852], [1.671, 6.122, 6.436], [10.532, 13.776, 9.689], [11.849, 2.625, 7.256], [4.572, 4.016, 9.234], [8.567, 5.109, 7.521], [8.502, 1.302, 8.917], [10.61, 8.315, 3.534], [10.881, 0.563, 1.374], [7.105, 2.53, 0.662], [2.176, 6.707, 3.923], [9.137, 11.427, 2.331], [10.582, 12.414, 5.909], [13.868, 12.189, 10.885], [9.286, 3.611, 0.585], [13.158, 11.079, 0.779], [3.863, 3.894, 13.014], [11.454, 7.802, 7.304], [5.103, 5.42, 5.567], [0.28, 4.055, 1.065], [12.671, 2.006, 0.261]], "Se": [[11.263, 12.699, 2.91], [4.224, 11.133, 4.013], [3.82, 0.668, 4.003], [5.335, 13.066, 0.77], [9.059, 13.564, 13.845], [5.992, 3.435, 2.501], [4.445, 6.084, 0.21], [6.955, 6.061, 11.348]], "Si": [[3.242, 12.772, 5.323], [5.116, 12.972, 3.047], [7.307, 0.262, 1.233], [5.388, 7.305, 12.384]], "Te": [[2.583, 2.798, 1.072], [7.553, 13.469, 3.674], [0.226, 5.987, 13.221], [10.194, 2.63, 2.829], [9.34, 3.784, 9.613], [10.962, 3.157, 12.546], [13.08, 0.513, 8.849], [7.667, 7.548, 7.641], [8.909, 9.936, 4.58], [9.55, 5.906, 3.672], [13.63, 2.365, 5.237], [1.365, 13.097, 0.788], [0.444, 0.694, 12.557], [7.078, 10.253, 10.998], [13.559, 5.6, 3.258], [1.013, 9.504, 2.28], [13.845, 6.941, 8.527], [3.464, 9.537, 0.888], [10.882, 5.328, 6.244], [12.745, 8.495, 4.939], [3.386, 7.974, 11.056], [5.867, 2.424, 12.322], [4.011, 6.427, 7.767], [0.795, 12.259, 5.067], [5.701, 7.348, 3.912], [6.483, 9.321, 13.524], [9.639, 1.152, 6.408], [3.139, 4.262, 4.272], [11.137, 8.728, 1.007], [10.662, 7.817, 10.745], [8.62, 6.158, 0.83], [4.408, 12.912, 7.523], [9.548, 11.636, 8.327], [2.428, 4.168, 10.907], [13.626, 4.214, 9.085], [13.628, 10.363, 8.62], [3.377, 12.342, 11.068], [11.228, 12.088, 11.686], [6.956, 3.643, 6.092], [0.194, 9.868, 12.378], [4.661, 10.121, 7.546], [3.35, 2.317, 7.598]]}}, "run_times": ["a learned potential's quench at 0.5 K/ps in LAMMPS, 4 melts to a run, 4 runs (400 atoms): 7,410 to 7,711 s each on 4 vCPUs (Intel Xeon).", "a learned potential's quench of 6 small cells in LAMMPS (80 atoms): 229 s on 4 vCPUs (Intel Xeon).", "r²SCAN-D3 relaxation, 6 runs (78 to 83 atoms): 102 to 400 s each on 16 vCPUs (AMD EPYC, Intel Xeon).", "r²SCAN-D3 single point, 6 runs (78 to 83 atoms): 10 to 13 s each on 16 vCPUs (AMD EPYC).", "HSE06 single point, 6 runs (78 to 83 atoms): 29 to 63 s each on 16 vCPUs (AMD EPYC, Intel Xeon)."]}